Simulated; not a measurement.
{"formula": "BaBe2(AsO4)2", "space_group": "P-3m1", "property": "orbital make-up of the electronic states", "method": {"name": "r²SCAN, with Löwdin's projections of the states", "program": "our DFT code", "known_error": "In our tests on 61 crystals, our DFT code and VASP agreed within 0.05 eV on a centre and 1 point on a share nine times in ten, but another choice of orbitals often changes a share by 10 to 60% of itself, and typically moves a centre by 0.1 eV, or by 0.3 for an early metal's d and 0.7 for a metal's p."}, "notes": ["Our DFT code projects the states on free atoms' orbitals, made orthogonal by Löwdin's method, and our own script averages over energy, so counts and shares are approximate.", "A shell's centre is the mean energy of the middle 80% of its filled states, over all its element's atoms, and its marks are the means around their 10% and 90% points. Its count includes its share of the bonds, so a formally empty shell has one too.", "What a shell has below the lowest energy that is counted, as in the 2s bands of N, O and F, is left out, so its count can be short.", "Energies are from the valence-band top, and states are counted down to −12 eV, or −17 for Ba 5p and As 4s. A shell may have gaps between its marks, so its centre is a mean and needn't be a level. Weight in a distant band can pull a mark far out, and the centre too.", "The shares of the highest filled and the lowest empty state are means over any states that are degenerate with them. Those within 0.3 eV can differ, since a flatter band nearby can outweigh that state.", "The empty d shell of Ba is projected on for the shares, and not for the counts.", "The d shell of Ba is wide enough to take in part of the neighbours' states, so its weight in the filled states can be too high.", "These states are calculated without spin–orbit coupling, which would split Ba 5p.", "The remaining notes are on the crystal's structure and ground state.", "The gap in r²SCAN is typically 20 to 30% too narrow, by our tests."], "caution": "Some of these results are doubtful; see the notes after them.", "values": {"filled_shells": {"Ba 5p": {"electrons_per_atom": 6.0, "centre_eV": -10.6, "lower_mark_eV": -10.7, "upper_mark_eV": -10.4}, "As 4s": {"electrons_per_atom": 0.5, "centre_eV": -8.57, "lower_mark_eV": -9.1, "upper_mark_eV": -7.6}, "As 4p": {"electrons_per_atom": 1.2, "centre_eV": -4.76, "lower_mark_eV": -6.0, "upper_mark_eV": -2.7}, "O 2p": {"electrons_per_atom": 5.0, "centre_eV": -2.32, "lower_mark_eV": -6.1, "upper_mark_eV": -0.5}}, "shares_within_0.3_eV_of_the_valence_band_top_percent": {"O 2p": 99, "the rest": 1}, "shares_within_0.3_eV_of_the_conduction_band_bottom_percent": {"O 2p": 13, "As 4s": 11, "Ba 5d": 6, "As 4p": 1, "the rest": 69}, "shares_of_the_highest_filled_state_percent": {"O 2p": 99, "the rest": 1}, "shares_of_the_lowest_empty_state_percent": {"O 2p": 11, "As 4s": 10, "Ba 5d": 5, "As 4p": 1, "the rest": 73}}, "structure": {"cell": {"a": 5.236, "c": 7.67}, "sites": [["Ba", "1a", 0, 0, 0], ["Be", "2d", "1/3", "2/3", 0.2886], ["As", "2d", "1/3", "2/3", 0.7076], ["O", "2d", "1/3", "2/3", 0.4938], ["O", "6i", 0.4971, 0.5029, 0.2018]], "relaxed_in": "r²SCAN", "starting_structure": "a guess, made by putting other elements into another crystal's structure, and relaxing or resizing it with learned potentials"}, "ground_state": {"method": "r²SCAN", "program": "our DFT code", "energy_above_hull_meV_per_atom": 0, "magnetic_order": "none"}, "notes_on_the_results": {"notes": ["The highest energy at which Ba 5p holds most of the states is −10.50 eV, and the next band begins 1.10 eV above that.", "The rest of the states lies in shells that aren't named, such as most elements' outer s, or in no orbital, as between the atoms. At the conduction-band bottom it is so large that the named shells are a poor description. Most metals' empty p shells aren't projected on, so their neighbours' counts and shares take in part of that weight."]}, "run_times": {"this_property": ["Our DFT code, r²SCAN single point with density of states, 2 runs (13 atoms, 144 k-points, 1,152-point k-mesh for the density of states): 15 to 19 s each on 16 vCPUs (Intel Xeon).", "Of these, the runs added for the analysis of the shells (methods run: r²SCAN) used 5.1 vCPU-minutes.", "Of these, the runs added for the analysis of the band edges (methods run: r²SCAN) used 4.0 vCPU-minutes.", "A calculation may also rest on runs that weren't added for it."]}}